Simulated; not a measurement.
{"formula": "LaRhPdP2", "space_group": "P4/nmm", "property": "magnetic ground state among collinear orders", "method": {"name": "r²SCAN", "program": "dft", "known_error": "On metals with no moment on V to Ni or in an f shell in our tests, it told rightly whether a magnet has a net moment or is an antiferromagnet in 4 of 7, gave moments to 7 of 18 that have no magnetic order, and made weak magnets' moments several times too large. Its competing phases and elements may have used any of our builds. Put on one zero, their energies agreed within 0.13 meV per atom in nine of ten, but about one magnetic run in fifty ended in another state."}, "notes": ["The moments are spins alone, and a site's is that within a sphere whose radius is about 0.4 of its atom's shortest bond.", "r²SCAN can give a metal moments that are too large, or that the real one lacks, and can choose the wrong order."], "caution": "Some of these results are doubtful; see the notes after them.", "structure": {"origin_choice": 2, "cell": {"a": 4.244, "c": 9.721}, "sites": [["La", "2c", 0.25, 0.25, 0.2543], ["Pd", "2c", 0.25, 0.25, 0.6189], ["Rh", "2a", 0.75, 0.25, 0], ["P", "2b", 0.75, 0.25, 0.5], ["P", "2c", 0.25, 0.25, 0.8722]], "relaxed_in": "r²SCAN", "starting_structure": "a guess, made by putting other elements into a known structure and scaling its cell"}, "values": {"magnetic_order": "antiferromagnetic", "kind_of_order_is_decided_in_this_method": false, "net_moment_μB_per_formula_unit": 0.0, "site_moments_μB": {"Rh": [0.38, -0.38]}, "list_of_orders": [{"order": "the ground state's order (spins opposed in none of the Rh–Rh pairs at 3.01 Å and all at 9.69 Å)", "energy_meV_per_magnetic_atom": -1.8}, {"order": "parallel spins", "energy_meV_per_magnetic_atom": 0}, {"order": "spins opposed in half of the Rh–Rh pairs at 3.01 Å and all at 9.69 Å (0.2 μB on Rh)", "energy_meV_per_magnetic_atom": 17.9}, {"order": "spins opposed in 1/4 of the Rh–Rh pairs at 3.01 Å and all at 9.69 Å (0.2 μB on Rh)", "energy_meV_per_magnetic_atom": 18.4}]}, "ground_state": {"method": "r²SCAN", "program": "dft", "energy_above_hull_meV_per_atom": 102}, "notes_on_the_results": {"notes": ["By their coarse meshes of k-points, the list's energies can be several meV off.", "The crystal lies 102 meV per atom above another structure of this formula, one built by analogy with a form of LaRhPdAs₂, in space group P4/nmm too but with its atoms arranged differently.", "The magnetic order is undecided, since the lowest states are too close to rank with confidence. One of them has a net moment of 0.4 μB per formula unit, and the values are for another. Spins are parallel out to 9.49 Å, and opposed in all of the Rh–Rh pairs at 9.72 Å and in all at 10.17 Å. The spins form alternating (001) layers, 9.7 Å apart.", "This is the lowest state found from ten collinear starts. The list's distances and energies, per Rh, are from rougher runs with fewer k-points, on the structure relaxed from parallel spins. With the two compared states relaxed and with the full k-points, this state lies 1.0 meV per Rh below parallel spins. The list leaves out further states, from +18.5 up.", "The ground state leaves out spin–orbit coupling, which is strong on Rh, and can change or remove the moments, and with them the order and any gap."]}}